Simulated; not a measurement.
{"formula": "Na2LaAtO6", "space_group": "R-3", "property": "effective masses", "method": {"name": "r²SCAN without spin–orbit coupling or phonons, as the bare bands' conductivity masses, averaged over each edge's carriers at 300 K", "program": "The DFT code and BoltzTraP2 26.3.1"}, "notes": ["A carrier's mass is the harmonic mean over directions.", "The distance to the next band is the least at one k-point, among the states within 0.1 eV of the edge.", "Spin–orbit coupling on its heavy atoms can change the masses markedly.", "Coordinates of k are in the reciprocal axes of the conventional cell.", "The remaining notes are on the crystal's structure and ground state.", "Nearly all the compounds of At from which the hull is built are copies of like elements' compounds, so a missing competing phase is likelier than usual.", "Spin–orbit coupling, left out unless a result names it, is strong in At. In our r²SCAN tests it raised four astatides' formation energies by 0.2 eV per At atom, lowered KAtF₄'s by as much, and narrowed the astatides' gaps by up to 0.9 eV.", "The gap in r²SCAN is typically 20 to 30% too narrow, by our tests."], "caution": "Some of these results are doubtful; see the notes after them.", "structure": {"cell": {"a": 5.927, "c": 14.502}, "sites": [["Na", "6c", 0, 0, 0.2716], ["La", "3a", 0, 0, 0], ["At", "3b", 0, 0, 0.5], ["O", "18f", 0.0377, 0.2895, 0.5806]], "relaxed_in": "r²SCAN", "starting_structure": "a guess, made by putting other elements into another crystal's structure, with its cell estimated from like compounds, by learned potentials and a fit to DFT's volumes"}, "values": {"electron_mass_mₑ": 0.85, "electron_masses_by_direction_mₑ": {"in the ab plane": 0.87, "along c": 0.82}, "electron_density_of_states_mass_mₑ": 1.7, "effective_density_of_conduction_states_at_300_K_per_cm3": 5.7e+19, "conduction_bottom_at": "zone-boundary point k = (0, 0.5, 1)", "distance_to_the_next_conduction_band_eV": 4.07, "hole_mass_mₑ": 3.1, "hole_masses_by_direction_mₑ": {"in the ab plane": 3.2, "along c": 2.9}, "hole_density_of_states_mass_mₑ": 7.1, "effective_density_of_valence_states_at_300_K_per_cm3": 4.8e+20, "valence_top_at": "zone-boundary point k = (0.5, 0, 0.5)", "distance_to_the_next_valence_band_eV": 0.01}, "ground_state": {"method": "r²SCAN", "program": "dft", "energy_above_hull_meV_per_atom": 50, "magnetic_order": "none"}, "notes_on_the_results": {"on_the_method": {"known_error": "We have no test on bands as narrow as its holes', whose masses depend strongly on the functional, and whose real carriers often hop as small polarons, while in our tests the electrons' masses of 12 semiconductors were 8% off HSE06's."}}, "run_times": {"this_property": ["r²SCAN single point with band energies (10 atoms, 4×4×4 k-mesh, bands at 60 k-points): 18 s on 4 vCPUs (Intel Xeon).", "r²SCAN single point with band energies, 4 runs (10 atoms, 4×4×4 k-mesh): from 13 s (bands at 277 k-points) to 16 s (bands at 320 k-points) on 16 vCPUs (Intel Xeon), summing to 55 s.", "BoltzTraP2, band interpolation and Boltzmann transport (10 atoms, 4 bands, 563 irreducible k-points): 7 s on 4 vCPUs (AMD EPYC).", "Together these used 16 vCPU-minutes."]}}